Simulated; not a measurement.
{"material": "P-4m2 AlInP₂(100) [zincblende (110)] on P6₃mc CdBr₂(0001) [4H polytype]", "family": "junctions of semiconductors and insulators", "design": {"substrate": "CdBr2", "film": "AlInP2", "fit": 1}, "method": "One abrupt interface between two stoichiometric slabs in vacuum, at 0 K, with the film strained to the substrate. Indices are on the axes of each space group's standard setting. Each crystal was relaxed beforehand in r²SCAN+rVV10 in VASP. The learned potential PET-MAD ranked its faces and endings, and with D3 chose the arrangement, and but for magnetic metals and some other magnets set the film's thinning and inner displacements and each slab's far face, which DFT holds as they are. r²SCAN+rVV10 in our DFT code (PAW, 480 eV, dipole correction) relaxed up to 6 Å on each side of the interface, and the same atoms of each slab alone, for up to three pairs of endings. The values are those of the pair with the highest work of separation less the cost of its two cuts, which is the potential's less what the bare slabs gain in DFT. Band edges are those of the unstrained bulk crystals in HSE06, plus any spin–orbit shift from r²SCAN in VASP, lined up by the atoms' potentials in each slab's middle, and followed to the interface along any field there.", "check_against_measurements": {"summary": "The valence offsets were compared with published measurements on 103 pairs, whatever face was measured, and the conduction offsets on 40, many of them derived from measured gaps. They were 0.91 and 0.93 eV off (root mean square). Half of the valence offsets were within 0.38 eV, but 19 missed by over 1 eV, and the worst by 3.9 eV. Sorted afterwards, those with a face that is said to be made neutral by a partly filled plane, or with a warning of a field, did no better than predicting no change, and those with a gap of over 6 eV were about 1.2 eV off. The work and the dipole are unchecked. About a fifth of the library was added after this comparison: most of its magnets, ordered alloys and semimetals, every crystal of over 24 atoms, and those with Pr, Nd or a noble gas.", "properties": {"valence offset": {"bar": "missed, with a mean error in a change of 0.92 eV, against a bar of 0.35 and 1.76 for predicting no change", "least_change_taken_as_resolved": "0.95 eV"}, "conduction offset": {"bar": "missed, with a mean error in a change of 0.70 eV, against a bar of 0.35 and 1.42 for predicting no change", "least_change_taken_as_resolved": "0.95 eV"}}}, "warnings": ["Under this face, AlInP₂'s ordered cell has planes with unlike shares of In and Al, where a random alloy's are alike. So its bare levels and the values belong to this ordering and ending, and needn't be the alloy's.", "AlInP₂ is a small ordered cell, which stands for a crystal whose mixed atoms are usually disordered. Its gap and band edges may differ from a random one's by a few tenths of an eV.", "Nothing tests how far the two crystals would react in time, or whether this interface could be grown. Other faces, endings or oxygen contents can give very different values."], "substrate": {"formula": "CdBr2", "space_group": "P6_3mc", "lattice_lengths_A": [3.99, 3.99, 12.612], "face": "(0001)", "cells_in_the_ending": 1, "outer_planes_before_relaxing": "Br, Cd at 1.6 Å", "on_the_relaxed_bare_face": "each element's outermost atom lies at a depth of 0.0 Å for Br and 1.6 Å for Cd", "hse06_gap_eV": 3.89, "r2scan_rvv10_gap_without_spin_orbit_coupling_eV": 3.42, "spin_orbit_coupling_included": true, "bare_ionisation_energy_eV": 7.82, "bare_electron_affinity_eV": 3.94}, "film": {"formula": "AlInP2", "space_group": "P-4m2", "lattice_lengths_A": [4.0, 4.0, 5.688], "face": "(100)", "cells_in_the_ending": 1, "outer_planes_before_relaxing": "InP, AlP at 2.0 Å", "on_the_relaxed_bare_face": "each element's outermost atom lies at a depth of 0.0 Å for P, 0.6 Å for In and 2.1 Å for Al", "note": "The lattice lengths are the unstrained crystal's, and the bare levels the strained film's.", "hse06_gap_eV": 2.19, "r2scan_rvv10_gap_without_spin_orbit_coupling_eV": 1.84, "spin_orbit_coupling_included": true, "bare_ionisation_energy_eV": 5.79, "bare_electron_affinity_eV": 3.6}, "fit": "6 cells of AlInP₂(100) on 10 of CdBr₂(0001), with [011] along [1-100], in 137.9 Å² and 240 atoms; the film is strained by +1.7% and −0.6% in the plane and −0.1% along its normal", "values": {"valence_offset_eV": 2.18, "conduction_offset_eV": 0.48, "work_of_separation_J_per_m2": 0.18, "shortest_distance_across_A": 3.52, "interface_dipole_eV": 0.14, "alignment": "staggered (type II), with the lower conduction edge in CdBr₂ and the higher valence edge in AlInP₂"}, "standard_errors": {}, "definitions": {"valence_offset_eV": "The film's valence edge less the substrate's.", "conduction_offset_eV": "The film's conduction edge less the substrate's.", "work_of_separation_J_per_m2": "The energy to part the interface into two relaxed slabs, with the film still strained.", "shortest_distance_across_A": "The shortest distance between an atom of the substrate and one of the film.", "interface_dipole_eV": "How far joining raises the film's levels against the substrate's, from where a common vacuum level puts them."}, "search": ["the learned potential PET-MAD, with D3's dispersion, relaxed 32 placings of 2 pairs of endings, and has a work of separation of 0.20 J/m² for this one", "CdBr₂ ends, before relaxing and in one cell of its face, in Br, Cd at 1.6 Å", "AlInP₂ ends, before relaxing and in one cell of its face, in InP, AlP at 2.0 Å", "this CdBr₂ is the 4H polytype, with four planes of anions to a repeat", "AlInP₂'s indices are on its ordered cell's axes, and its (100) is the (110) face of its parent zincblende"], "other_endings": ["in the same DFT with AlInP₂ ending in AlP, InP at 2.0 Å, which ranks 0.02 J/m² behind: valence offset +1.93 eV, conduction offset +0.23 eV, dipole +0.07 eV and work of separation 0.16 J/m², with a bare ionisation energy of 5.96 eV for AlInP₂ and P–Br nearest across (its joined cell's furthest atom, of Al, moved 0.56 Å)"], "bonding": "shortest distance across 3.52 Å (P–Br, the film's atom first); contacts within 1.17 times their covalent radii and 0.7 Å of both atoms' shortest: none", "structure": {"cell_A": [[0.0, 6.911, 0.0], [-19.95, 0.0, 0.0], [0.0, 0.0, 57.6]], "symbols": "Br Cd Br Br Cd Br Br Cd Br Br Cd Br Br Cd Br Br Cd Br Br Cd Br Br Cd Br Br Cd Br Br Cd Br Br Cd Br Br Cd Br Br Cd Br Br Cd Br Br Cd Br Br Cd Br Br Cd Br Br Cd Br Br Cd Br Br Cd Br Br Cd Br Br Cd Br Br Cd Br Br Cd Br Br Cd Br Br Cd Br Br Cd Br Br Cd Br Br Cd Br Br Cd Br Br Cd Br Br Cd Br Br Cd Br Br Cd Br Br Cd Br Br Cd Br Br Cd Br Br Cd Br Br Cd Br Br Cd Br Al P In P Al P In P Al P In P Al P In P Al P In P Al P In P Al P In P Al P In P Al P In P Al P In P Al P In P Al P In P Al P In P Al P In P Al P In P Al P In P Al P In P Al P In P Al P In P Al P In P Al P In P Al P In P Al P In P Al P In P Al P In P Al P In P Al P In P Al P In P Al P In P Al P In P", "substrate_atoms": 120, "positions_from_the_learned_potential_A": [[-15.96, 2.3, 7.05], [-13.96, 1.15, 8.61], [-15.96, 6.91, 10.17], [-13.96, 1.15, 13.31], [-15.96, 2.3, 14.88], [-15.96, 0.0, 16.45], [-15.96, 2.3, 19.62], [-13.96, 1.15, 21.19], [-15.96, 0.0, 22.76], [-13.95, 1.19, 25.94], [-15.99, 2.31, 27.41], [-16.04, 0.01, 29.0], [-17.95, 5.75, 7.05], [-15.96, 4.6, 8.61], [-17.95, 3.45, 10.17], [-15.96, 4.61, 13.31], [-17.95, 5.76, 14.88], [-17.95, 3.46, 16.45], [-17.95, 5.76, 19.62], [-15.96, 4.61, 21.19], [-17.95, 3.46, 22.76], [-15.91, 4.62, 25.85], [-17.96, 5.77, 27.29], [-18.02, 3.47, 28.84], [-11.97, 2.3, 7.05], [-9.97, 1.15, 8.61], [-11.97, 6.91, 10.17], [-9.97, 1.15, 13.31], [-11.97, 2.3, 14.88], [-11.97, 0.0, 16.45], [-11.97, 2.3, 19.62], [-9.97, 1.15, 21.19], [-11.97, 0.0, 22.76], [-9.94, 1.13, 26.09], [-11.98, 2.34, 27.53], [-12.06, 0.04, 29.07], [-13.96, 5.75, 7.05], [-11.97, 4.6, 8.61], [-13.96, 3.45, 10.17], [-11.97, 4.61, 13.31], [-13.96, 5.76, 14.88], [-13.96, 3.46, 16.45], [-13.96, 5.76, 19.62], [-11.97, 4.61, 21.19], [-13.96, 3.46, 22.76], [-11.92, 4.62, 26.02], [-14.0, 5.79, 27.45], [-14.03, 3.53, 29.06], [-7.98, 2.3, 7.05], [-5.98, 1.15, 8.61], [-7.98, 6.91, 10.17], [-5.98, 1.15, 13.31], [-7.98, 2.3, 14.88], [-7.98, 0.0, 16.45], [-7.98, 2.3, 19.62], [-5.98, 1.15, 21.19], [-7.98, 0.0, 22.76], [-6.06, 1.12, 25.99], [-7.98, 2.29, 27.65], [-7.92, 6.87, 29.24], [-9.97, 5.75, 7.05], [-7.98, 4.6, 8.61], [-9.97, 3.45, 10.17], [-7.98, 4.61, 13.31], [-9.97, 5.76, 14.88], [-9.97, 3.46, 16.45], [-9.97, 5.76, 19.62], [-7.98, 4.61, 21.19], [-9.97, 3.46, 22.76], [-8.04, 4.6, 26.09], [-9.99, 5.76, 27.69], [-10.01, 3.42, 29.23], [-3.99, 2.3, 7.05], [-1.99, 1.15, 8.61], [-3.99, 6.91, 10.17], [-2.0, 1.15, 13.31], [-3.99, 2.3, 14.88], [-3.99, 0.0, 16.45], [-3.99, 2.3, 19.62], [-2.0, 1.15, 21.19], [-3.99, 0.0, 22.76], [-2.04, 1.12, 25.82], [-3.96, 2.25, 27.42], [-3.93, 6.82, 28.99], [-5.98, 5.75, 7.05], [-3.99, 4.6, 8.61], [-5.98, 3.45, 10.17], [-3.99, 4.61, 13.31], [-5.98, 5.76, 14.88], [-5.98, 3.46, 16.45], [-5.98, 5.76, 19.62], [-3.99, 4.61, 21.19], [-5.98, 3.46, 22.76], [-4.01, 4.56, 25.86], [-5.95, 5.72, 27.47], [-5.87, 3.41, 29.04], [-19.95, 2.3, 7.05], [-17.95, 1.15, 8.61], [-19.95, 6.91, 10.17], [-17.95, 1.15, 13.31], [-0.0, 2.3, 14.88], [0.0, 0.0, 16.45], [-0.0, 2.3, 19.62], [-17.95, 1.15, 21.19], [0.0, 0.0, 22.76], [-17.91, 1.15, 25.77], [-0.01, 2.3, 27.26], [-19.93, 0.02, 28.85], [-1.99, 5.75, 7.05], [-19.95, 4.6, 8.61], [-2.0, 3.45, 10.17], [-0.0, 4.61, 13.31], [-2.0, 5.76, 14.88], [-2.0, 3.46, 16.45], [-2.0, 5.76, 19.62], [-0.0, 4.61, 21.19], [-2.0, 3.46, 22.76], [-0.04, 4.61, 25.77], [-1.99, 5.71, 27.37], [-1.95, 3.41, 28.99], [-14.77, 0.36, 49.89], [-13.69, 5.29, 50.55], [-14.55, 4.13, 48.44], [-13.77, 1.73, 48.28], [-14.57, 0.65, 46.3], [-13.65, 5.35, 46.36], [-14.57, 4.12, 44.33], [-13.79, 1.72, 44.33], [-14.56, 0.66, 42.33], [-13.63, 5.37, 42.33], [-14.57, 4.12, 40.34], [-13.79, 1.72, 40.34], [-14.56, 0.66, 38.34], [-13.63, 5.37, 38.34], [-14.57, 4.11, 36.35], [-13.8, 1.69, 36.33], [-14.55, 0.64, 34.29], [-13.62, 5.35, 34.32], [-14.79, 3.79, 32.74], [-13.9, 1.54, 32.22], [-18.1, 2.66, 49.89], [-17.02, 0.68, 50.55], [-17.88, 6.44, 48.44], [-17.1, 4.03, 48.28], [-17.89, 2.95, 46.3], [-16.97, 0.75, 46.36], [-17.89, 6.43, 44.33], [-17.12, 4.02, 44.33], [-17.88, 2.96, 42.33], [-16.95, 0.76, 42.33], [-17.89, 6.43, 40.34], [-17.12, 4.02, 40.34], [-17.88, 2.96, 38.34], [-16.95, 0.76, 38.34], [-17.9, 6.42, 36.35], [-17.13, 4.0, 36.34], [-17.87, 2.95, 34.3], [-16.96, 0.75, 34.32], [-18.14, 6.1, 32.74], [-17.21, 3.87, 32.24], [-4.8, 0.36, 49.89], [-3.72, 5.29, 50.55], [-4.58, 4.13, 48.44], [-3.8, 1.73, 48.28], [-4.59, 0.65, 46.3], [-3.67, 5.35, 46.36], [-4.59, 4.12, 44.33], [-3.82, 1.72, 44.33], [-4.58, 0.66, 42.33], [-3.66, 5.37, 42.33], [-4.59, 4.12, 40.34], [-3.82, 1.72, 40.34], [-4.58, 0.66, 38.34], [-3.66, 5.37, 38.34], [-4.6, 4.12, 36.35], [-3.83, 1.7, 36.34], [-4.58, 0.66, 34.29], [-3.66, 5.37, 34.32], [-4.85, 3.82, 32.75], [-3.93, 1.59, 32.22], [-1.47, 4.97, 49.89], [-0.39, 2.98, 50.55], [-1.25, 1.83, 48.44], [-0.47, 6.34, 48.28], [-1.27, 5.26, 46.3], [-0.35, 3.05, 46.36], [-1.27, 1.82, 44.33], [-0.49, 6.32, 44.33], [-1.26, 5.27, 42.33], [-0.33, 3.07, 42.33], [-1.27, 1.82, 40.34], [-0.49, 6.32, 40.34], [-1.26, 5.27, 38.34], [-0.33, 3.07, 38.34], [-1.27, 1.81, 36.35], [-0.5, 6.3, 36.34], [-1.26, 5.25, 34.3], [-0.33, 3.05, 34.32], [-1.51, 1.5, 32.74], [-0.61, 6.16, 32.23], [-8.12, 2.66, 49.89], [-7.04, 0.68, 50.55], [-7.9, 6.44, 48.44], [-7.12, 4.03, 48.28], [-7.92, 2.95, 46.3], [-7.0, 0.75, 46.36], [-7.92, 6.43, 44.33], [-7.14, 4.02, 44.33], [-7.9, 2.96, 42.33], [-6.98, 0.76, 42.33], [-7.92, 6.43, 40.34], [-7.14, 4.02, 40.34], [-7.9, 2.96, 38.34], [-6.98, 0.76, 38.34], [-7.92, 6.43, 36.35], [-7.16, 4.0, 36.34], [-7.92, 2.96, 34.3], [-6.99, 0.76, 34.31], [-8.14, 6.14, 32.7], [-7.26, 3.87, 32.24], [-11.45, 4.97, 49.89], [-10.37, 2.98, 50.55], [-11.23, 1.83, 48.44], [-10.45, 6.34, 48.28], [-11.24, 5.26, 46.3], [-10.32, 3.05, 46.36], [-11.24, 1.82, 44.33], [-10.47, 6.32, 44.33], [-11.23, 5.27, 42.33], [-10.3, 3.07, 42.33], [-11.24, 1.82, 40.34], [-10.47, 6.32, 40.34], [-11.23, 5.27, 38.34], [-10.3, 3.07, 38.34], [-11.25, 1.81, 36.36], [-10.47, 6.3, 36.34], [-11.22, 5.25, 34.3], [-10.32, 3.05, 34.33], [-11.48, 1.49, 32.73], [-10.57, 6.16, 32.23]], "relaxed_positions_A": [[-15.96, 2.3, 7.05], [-13.96, 1.15, 8.61], [-15.96, 6.91, 10.17], [-13.96, 1.15, 13.31], [-15.96, 2.3, 14.88], [-15.96, 0.0, 16.45], [-15.96, 2.3, 19.62], [-13.96, 1.15, 21.19], [-15.96, 0.0, 22.76], [-13.95, 1.19, 25.92], [-15.98, 2.31, 27.43], [-16.03, 0.02, 29.0], [-17.95, 5.75, 7.05], [-15.96, 4.6, 8.61], [-17.95, 3.45, 10.17], [-15.96, 4.61, 13.31], [-17.95, 5.76, 14.88], [-17.95, 3.46, 16.45], [-17.95, 5.76, 19.62], [-15.96, 4.61, 21.19], [-17.95, 3.46, 22.76], [-15.92, 4.62, 25.84], [-17.95, 5.77, 27.31], [-18.02, 3.47, 28.85], [-11.97, 2.3, 7.05], [-9.97, 1.15, 8.61], [-11.97, 6.91, 10.17], [-9.97, 1.15, 13.31], [-11.97, 2.3, 14.88], [-11.97, 0.0, 16.45], [-11.97, 2.3, 19.62], [-9.97, 1.15, 21.19], [-11.97, 0.0, 22.76], [-9.94, 1.13, 26.05], [-11.98, 2.33, 27.54], [-12.05, 0.04, 29.07], [-13.96, 5.75, 7.05], [-11.97, 4.6, 8.61], [-13.96, 3.45, 10.17], [-11.97, 4.61, 13.31], [-13.96, 5.76, 14.88], [-13.96, 3.46, 16.45], [-13.96, 5.76, 19.62], [-11.97, 4.61, 21.19], [-13.96, 3.46, 22.76], [-11.93, 4.62, 25.99], [-14.0, 5.79, 27.46], [-14.03, 3.52, 29.04], [-7.98, 2.3, 7.05], [-5.98, 1.15, 8.61], [-7.98, 6.91, 10.17], [-5.98, 1.15, 13.31], [-7.98, 2.3, 14.88], [-7.98, 0.0, 16.45], [-7.98, 2.3, 19.62], [-5.98, 1.15, 21.19], [-7.98, 0.0, 22.76], [-6.05, 1.12, 25.96], [-7.98, 2.28, 27.63], [-7.92, 6.88, 29.2], [-9.97, 5.75, 7.05], [-7.98, 4.6, 8.61], [-9.97, 3.45, 10.17], [-7.98, 4.61, 13.31], [-9.97, 5.76, 14.88], [-9.97, 3.46, 16.45], [-9.97, 5.76, 19.62], [-7.98, 4.61, 21.19], [-9.97, 3.46, 22.76], [-8.04, 4.59, 26.06], [-9.99, 5.76, 27.68], [-10.0, 3.42, 29.2], [-3.99, 2.3, 7.05], [-1.99, 1.15, 8.61], [-3.99, 6.91, 10.17], [-2.0, 1.15, 13.31], [-3.99, 2.3, 14.88], [-3.99, 0.0, 16.45], [-3.99, 2.3, 19.62], [-2.0, 1.15, 21.19], [-3.99, 0.0, 22.76], [-2.04, 1.13, 25.81], [-3.96, 2.25, 27.43], [-3.93, 6.83, 28.99], [-5.98, 5.75, 7.05], [-3.99, 4.6, 8.61], [-5.98, 3.45, 10.17], [-3.99, 4.61, 13.31], [-5.98, 5.76, 14.88], [-5.98, 3.46, 16.45], [-5.98, 5.76, 19.62], [-3.99, 4.61, 21.19], [-5.98, 3.46, 22.76], [-4.01, 4.56, 25.85], [-5.96, 5.72, 27.48], [-5.88, 3.41, 29.03], [-19.95, 2.3, 7.05], [-17.95, 1.15, 8.61], [-19.95, 6.91, 10.17], [-17.95, 1.15, 13.31], [0.0, 2.3, 14.88], [0.0, 0.0, 16.45], [0.0, 2.3, 19.62], [-17.95, 1.15, 21.19], [0.0, 0.0, 22.76], [-17.91, 1.16, 25.77], [-0.01, 2.3, 27.27], [-19.93, 0.03, 28.85], [-1.99, 5.75, 7.05], [-19.95, 4.6, 8.61], [-2.0, 3.45, 10.17], [0.0, 4.61, 13.31], [-2.0, 5.76, 14.88], [-2.0, 3.46, 16.45], [-2.0, 5.76, 19.62], [0.0, 4.61, 21.19], [-2.0, 3.46, 22.76], [-0.03, 4.61, 25.76], [-2.0, 5.71, 27.38], [-1.95, 3.41, 28.97], [-14.78, 0.35, 49.91], [-13.7, 5.27, 50.57], [-14.56, 4.12, 48.45], [-13.78, 1.72, 48.29], [-14.58, 0.64, 46.32], [-13.66, 5.34, 46.37], [-14.58, 4.11, 44.35], [-13.8, 1.7, 44.35], [-14.56, 0.65, 42.35], [-13.64, 5.36, 42.35], [-14.58, 4.11, 40.35], [-13.8, 1.7, 40.35], [-14.56, 0.65, 38.36], [-13.64, 5.36, 38.36], [-14.58, 4.11, 36.37], [-13.81, 1.68, 36.35], [-14.55, 0.65, 34.31], [-13.63, 5.35, 34.34], [-14.78, 3.8, 32.75], [-13.9, 1.54, 32.23], [-18.11, 2.65, 49.91], [-17.03, 0.67, 50.57], [-17.89, 6.43, 48.45], [-17.11, 4.02, 48.29], [-17.9, 2.94, 46.32], [-16.98, 0.73, 46.37], [-17.9, 6.42, 44.35], [-17.13, 4.01, 44.35], [-17.89, 2.95, 42.35], [-16.96, 0.75, 42.35], [-17.9, 6.42, 40.35], [-17.13, 4.01, 40.35], [-17.89, 2.95, 38.36], [-16.96, 0.75, 38.36], [-17.9, 6.41, 36.36], [-17.13, 3.99, 36.35], [-17.87, 2.96, 34.32], [-16.96, 0.75, 34.33], [-18.13, 6.11, 32.76], [-17.21, 3.87, 32.25], [-4.81, 0.35, 49.91], [-3.73, 5.27, 50.57], [-4.59, 4.12, 48.45], [-3.81, 1.72, 48.29], [-4.6, 0.64, 46.32], [-3.68, 5.34, 46.37], [-4.6, 4.11, 44.35], [-3.83, 1.7, 44.35], [-4.59, 0.65, 42.35], [-3.66, 5.36, 42.35], [-4.6, 4.11, 40.35], [-3.83, 1.7, 40.35], [-4.59, 0.65, 38.36], [-3.66, 5.36, 38.36], [-4.6, 4.11, 36.37], [-3.83, 1.69, 36.35], [-4.58, 0.67, 34.31], [-3.67, 5.38, 34.34], [-4.84, 3.83, 32.77], [-3.93, 1.59, 32.23], [-1.48, 4.95, 49.91], [-0.4, 2.97, 50.57], [-1.26, 1.82, 48.45], [-0.48, 6.33, 48.29], [-1.28, 5.24, 46.32], [-0.36, 3.04, 46.37], [-1.28, 1.81, 44.35], [-0.5, 6.31, 44.35], [-1.26, 5.26, 42.35], [-0.34, 3.05, 42.35], [-1.28, 1.81, 40.35], [-0.5, 6.31, 40.35], [-1.26, 5.26, 38.36], [-0.34, 3.05, 38.36], [-1.28, 1.81, 36.36], [-0.5, 6.29, 36.35], [-1.26, 5.26, 34.32], [-0.33, 3.06, 34.33], [-1.5, 1.51, 32.75], [-0.61, 6.16, 32.24], [-8.13, 2.65, 49.91], [-7.05, 0.67, 50.57], [-7.91, 6.43, 48.45], [-7.13, 4.02, 48.29], [-7.93, 2.94, 46.32], [-7.01, 0.73, 46.37], [-7.93, 6.42, 44.35], [-7.15, 4.01, 44.35], [-7.91, 2.95, 42.35], [-6.99, 0.75, 42.35], [-7.93, 6.42, 40.35], [-7.15, 4.01, 40.35], [-7.91, 2.95, 38.36], [-6.99, 0.75, 38.36], [-7.93, 6.42, 36.36], [-7.15, 4.0, 36.35], [-7.91, 2.97, 34.32], [-6.99, 0.77, 34.34], [-8.14, 6.13, 32.74], [-7.26, 3.87, 32.25], [-11.46, 4.95, 49.91], [-10.38, 2.97, 50.57], [-11.24, 1.82, 48.45], [-10.46, 6.33, 48.29], [-11.25, 5.24, 46.32], [-10.33, 3.04, 46.37], [-11.25, 1.81, 44.35], [-10.48, 6.31, 44.35], [-11.24, 5.26, 42.35], [-10.31, 3.05, 42.35], [-11.25, 1.81, 40.35], [-10.48, 6.31, 40.35], [-11.24, 5.26, 38.36], [-10.31, 3.05, 38.36], [-11.26, 1.8, 36.37], [-10.48, 6.29, 36.35], [-11.22, 5.27, 34.31], [-10.32, 3.06, 34.34], [-11.47, 1.5, 32.76], [-10.57, 6.16, 32.24]], "largest_force_eV_per_A": 0.034}, "run_times": ["structure search with the learned potential PET-MAD and D3 (240 atoms): 427 s on 16 vCPUs (AMD EPYC).", "r²SCAN+rVV10 potentials and edges of a bulk crystal in our DFT code, 2 runs (4 to 6 atoms): 5 s each on 16 vCPUs (AMD EPYC).", "HSE06 band edges of a bulk crystal in our DFT code, 2 runs (4 to 6 atoms): 7 to 9 s each on 16 vCPUs (AMD EPYC).", "r²SCAN+rVV10 relaxation of a slab in our DFT code, 5 runs (120 to 240 atoms): 55 to 704 s each on 16 vCPUs (Intel Xeon).", "r²SCAN+rVV10 single point of a slab in our DFT code, 2 runs (240 atoms): 364 to 451 s each on 60 vCPUs (Intel Xeon).", "r²SCAN+rVV10 single point of a slab in our DFT code, 3 runs (120 atoms): 102 to 186 s each on 16 vCPUs (Intel Xeon)."]}